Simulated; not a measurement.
{"material": "Pnma PbBr₂(100) on P-3m1 BaMg₂Bi₂(10-11)", "family": "junctions of semiconductors and insulators", "design": {"substrate": "BaMg2Bi2", "film": "PbBr2", "fit": 1}, "method": "One abrupt interface between two stoichiometric slabs in vacuum, at 0 K, with the film strained to the substrate. Indices are on the axes of each space group's standard setting. Each crystal was relaxed beforehand in r²SCAN+rVV10 in VASP. The learned potential PET-MAD ranked its faces and endings, and with D3 chose the arrangement, and but for magnetic metals and some other magnets set the film's thinning and inner displacements and each slab's far face, which DFT holds as they are. r²SCAN+rVV10 in our DFT code (PAW, 480 eV, dipole correction) relaxed up to 6 Å on each side of the interface, and the same atoms of each slab alone, for up to three pairs of endings. The values are those of the pair with the highest work of separation less the cost of its two cuts, which is the potential's less what the bare slabs gain in DFT. Band edges are those of the unstrained bulk crystals in HSE06, plus any spin–orbit shift, lined up by the atoms' potentials in each slab's middle, and followed to the interface along any field there. The spin–orbit shifts of BaMg₂Bi₂ and PbBr₂ are HSE06's own, on that build. They're how far the whole zone's edges move, against the mean potential, when the coupling is turned on.", "check_against_measurements": {"summary": "The valence offsets were compared with published measurements on 103 pairs, whatever face was measured, and the conduction offsets on 40, many of them derived from measured gaps. They were 0.91 and 0.93 eV off (root mean square). Half of the valence offsets were within 0.38 eV, but 19 missed by over 1 eV, and the worst by 3.9 eV. Sorted afterwards, those with a face that is said to be made neutral by a partly filled plane, or with a warning of a field, did no better than predicting no change, and those with a gap of over 6 eV were about 1.2 eV off. The work and the dipole are unchecked. About a fifth of the library was added after this comparison: most of its magnets, ordered alloys and semimetals, every crystal of over 24 atoms, and those with Pr, Nd or a noble gas.", "properties": {"valence offset": {"bar": "missed, with a mean error in a change of 0.92 eV, against a bar of 0.35 and 1.76 for predicting no change", "least_change_taken_as_resolved": "0.95 eV"}, "conduction offset": {"bar": "missed, with a mean error in a change of 0.70 eV, against a bar of 0.35 and 1.42 for predicting no change", "least_change_taken_as_resolved": "0.95 eV"}}}, "warnings": ["Nothing tests how far the two crystals would react in time, or whether this interface could be grown. Other faces, endings or oxygen contents can give very different values."], "caution": "Some of these results are doubtful; see the notes after them.", "substrate": {"formula": "BaMg2Bi2", "space_group": "P-3m1", "lattice_lengths_A": [4.86, 4.86, 8.248], "face": "(10-11)", "cells_in_the_ending": 1, "outer_planes_before_relaxing": "Mg, BaBi at 1.0 Å, Bi at 1.3 Å, Mg at 2.2 Å", "on_the_relaxed_bare_face": "each element's outermost atom lies at a depth of 0.0 Å for Mg, 0.3 Å for Bi and 0.6 Å for Ba", "hse06_gap_eV": 0.49, "r2scan_rvv10_gap_without_spin_orbit_coupling_eV": 1.05, "spin_orbit_coupling_included": true, "bare_ionisation_energy_eV": 3.27, "bare_electron_affinity_eV": 2.78}, "film": {"formula": "PbBr2", "space_group": "Pnma", "lattice_lengths_A": [8.011, 4.732, 9.574], "face": "(100)", "cells_in_the_ending": 1, "outer_planes_before_relaxing": "Br, Br at 1.3 Å, Pb₂ at 2.1 Å (the cut goes through a plane of Br₂, and leaves it partly filled, with Br)", "on_the_relaxed_bare_face": "each element's outermost atom lies at a depth of 0.0 Å for Br and 1.6 Å for Pb", "note": "The lattice lengths are the unstrained crystal's, and the bare levels the strained film's.", "hse06_gap_eV": 3.39, "r2scan_rvv10_gap_without_spin_orbit_coupling_eV": 3.55, "spin_orbit_coupling_included": true, "bare_ionisation_energy_eV": 7.78, "bare_electron_affinity_eV": 4.39}, "fit": "2 cells of PbBr₂(100) on 2 of BaMg₂Bi₂(10-11), with [010] along [1-210], in 90.0 Å² and 120 atoms; the film is strained by +2.7% and −3.3% in the plane and +0.4% along its normal", "values": {"valence_offset_eV": -3.31, "conduction_offset_eV": -0.4, "work_of_separation_J_per_m2": 0.54, "shortest_distance_across_A": 2.54, "interface_dipole_eV": 1.2, "alignment": "staggered (type II), with the lower conduction edge in PbBr₂ and the higher valence edge in BaMg₂Bi₂"}, "standard_errors": {}, "definitions": {"valence_offset_eV": "The film's valence edge less the substrate's.", "conduction_offset_eV": "The film's conduction edge less the substrate's.", "work_of_separation_J_per_m2": "The energy to part the interface into two relaxed slabs, with the film still strained.", "shortest_distance_across_A": "The shortest distance between an atom of the substrate and one of the film.", "interface_dipole_eV": "How far joining raises the film's levels against the substrate's, from where a common vacuum level puts them."}, "search": ["the learned potential PET-MAD, with D3's dispersion, relaxed 32 placings of 2 pairs of endings, and has a work of separation of 0.56 J/m² for this one", "BaMg₂Bi₂ ends, before relaxing and in one cell of its face, in Mg, BaBi at 1.0 Å, Bi at 1.3 Å, Mg at 2.2 Å", "PbBr₂ ends, before relaxing and in one cell of its face, in Br, Br at 1.3 Å, Pb₂ at 2.1 Å (the cut goes through a plane of Br₂, and leaves it partly filled, with Br)"], "other_endings": ["in the same DFT with PbBr₂ ending in Br, Pb at 1.0 Å, Br₂ at 2.9 Å (the cut goes through a plane of Pb₂, and leaves it partly filled, with Pb), which ranks 0.24 J/m² behind: valence offset −3.23 eV, conduction offset −0.32 eV, dipole +1.03 eV and work of separation 0.29 J/m², with a bare ionisation energy of 7.52 eV for PbBr₂ and Br–Mg nearest across (its joined cell's furthest atom, of Pb, moved 0.84 Å)"], "bonding": "shortest distance across 2.54 Å (Br–Mg, the film's atom first); contacts within 1.17 times their covalent radii and 0.7 Å of both atoms' shortest: Br–Mg 2.2 per nm² at 2.54–2.64 Å, Pb–Bi 2.2 per nm² at 3.11–3.24 Å, Br–Ba 4.4 per nm² at 3.34–3.63 Å", "structure": {"cell_A": [[4.86, 0.0, 0.0], [0.0, 18.52, 0.0], [0.0, 0.0, 56.0]], "symbols": "Mg Bi Ba Bi Mg Mg Bi Ba Bi Mg Mg Bi Ba Bi Mg Mg Bi Ba Bi Mg Mg Bi Ba Bi Mg Mg Bi Ba Bi Mg Mg Bi Ba Bi Mg Mg Bi Ba Bi Mg Mg Bi Ba Bi Mg Mg Bi Ba Bi Mg Mg Bi Ba Bi Mg Mg Bi Ba Bi Mg Br Br Pb Pb Br Br Br Br Pb Pb Br Br Br Br Pb Pb Br Br Br Br Pb Pb Br Br Br Br Pb Pb Br Br Br Br Pb Pb Br Br Br Br Pb Pb Br Br Br Br Pb Pb Br Br Br Br Pb Pb Br Br Br Br Pb Pb Br Br", "substrate_atoms": 60, "positions_from_the_learned_potential_A": [[2.43, 4.9, 6.93], [4.86, 6.36, 7.22], [2.43, 8.95, 7.51], [2.43, 2.22, 7.75], [4.86, 3.63, 8.65], [0.0, 6.78, 10.16], [2.43, 8.27, 11.01], [2.43, 1.61, 11.29], [4.86, 4.19, 11.55], [2.43, 5.66, 12.37], [2.43, 8.73, 13.96], [2.43, 0.94, 14.78], [4.86, 3.52, 15.04], [2.43, 6.1, 15.3], [0.0, 7.57, 16.12], [2.43, 1.38, 17.71], [0.0, 2.85, 18.53], [2.43, 5.43, 18.79], [4.86, 8.02, 19.05], [0.0, 0.22, 19.87], [4.86, 3.3, 21.46], [2.43, 4.76, 22.28], [0.0, 7.37, 22.49], [0.0, 0.7, 22.91], [2.43, 2.15, 23.6], [2.45, 5.39, 25.13], [0.02, 6.8, 25.83], [0.01, 18.46, 26.89], [2.47, 2.75, 26.71], [0.04, 4.38, 27.22], [4.86, 14.16, 6.93], [2.43, 15.62, 7.22], [4.86, 18.21, 7.51], [4.86, 11.48, 7.75], [2.43, 12.89, 8.65], [2.43, 16.04, 10.16], [4.86, 17.53, 11.01], [4.86, 10.87, 11.29], [2.43, 13.45, 11.55], [0.0, 14.92, 12.37], [4.86, 17.99, 13.96], [0.0, 10.2, 14.78], [2.43, 12.78, 15.04], [4.86, 15.36, 15.3], [2.43, 16.83, 16.12], [4.86, 10.64, 17.71], [2.43, 12.11, 18.53], [4.86, 14.69, 18.79], [2.43, 17.28, 19.05], [2.43, 9.48, 19.87], [2.43, 12.56, 21.46], [0.0, 14.02, 22.28], [2.43, 16.65, 22.55], [2.43, 9.92, 22.84], [4.85, 11.39, 23.6], [4.86, 14.72, 25.16], [2.43, 16.15, 25.95], [2.43, 9.24, 26.57], [4.86, 11.96, 26.53], [2.42, 13.53, 26.99], [0.08, 8.51, 49.07], [2.4, 11.36, 48.15], [2.84, 8.35, 47.27], [4.79, 3.22, 46.7], [4.77, 6.16, 46.29], [4.71, 9.91, 45.19], [2.35, 3.73, 44.71], [2.34, 7.48, 43.81], [2.35, 10.54, 43.08], [4.77, 5.91, 42.83], [4.77, 2.82, 42.08], [4.77, 8.25, 41.07], [2.34, 5.23, 40.82], [2.34, 10.66, 39.8], [2.33, 7.56, 39.05], [4.77, 2.93, 38.81], [4.77, 6.03, 38.06], [4.77, 9.86, 37.05], [2.34, 3.62, 36.79], [2.34, 7.45, 35.78], [2.35, 10.54, 35.03], [4.77, 5.91, 34.79], [4.78, 2.74, 33.86], [4.78, 8.18, 32.86], [2.37, 5.26, 32.82], [2.35, 10.54, 31.47], [2.33, 7.66, 31.1], [2.5, 3.08, 29.81], [4.78, 8.86, 29.07], [0.07, 5.11, 29.76], [0.08, 17.77, 49.07], [2.4, 2.1, 48.15], [2.84, 17.61, 47.27], [4.79, 12.48, 46.7], [4.77, 15.42, 46.29], [4.71, 0.65, 45.19], [2.35, 12.99, 44.71], [2.34, 16.74, 43.81], [2.35, 1.28, 43.08], [4.77, 15.17, 42.83], [4.77, 12.08, 42.08], [4.77, 17.51, 41.07], [2.34, 14.49, 40.82], [2.34, 1.4, 39.8], [2.33, 16.82, 39.05], [4.77, 12.19, 38.81], [4.77, 15.29, 38.06], [4.77, 0.6, 37.05], [2.34, 12.88, 36.79], [2.34, 16.71, 35.78], [2.35, 1.28, 35.03], [4.77, 15.17, 34.79], [4.77, 12.03, 33.94], [4.78, 17.64, 33.08], [2.31, 14.61, 32.8], [0.11, 1.24, 29.92], [2.18, 16.88, 31.13], [4.8, 11.81, 29.81], [4.75, 16.22, 29.44], [2.37, 13.62, 29.53]], "relaxed_positions_A": [[2.43, 4.9, 6.93], [4.86, 6.36, 7.22], [2.43, 8.95, 7.51], [2.43, 2.22, 7.75], [4.86, 3.63, 8.65], [0.0, 6.78, 10.16], [2.43, 8.27, 11.01], [2.43, 1.61, 11.29], [4.86, 4.19, 11.55], [2.43, 5.66, 12.37], [2.43, 8.73, 13.96], [2.43, 0.94, 14.78], [4.86, 3.52, 15.04], [2.43, 6.1, 15.3], [0.0, 7.57, 16.12], [2.43, 1.38, 17.71], [0.0, 2.85, 18.53], [2.43, 5.43, 18.79], [4.86, 8.02, 19.05], [0.0, 0.22, 19.87], [4.86, 3.3, 21.46], [2.43, 4.76, 22.28], [-0.0, 7.37, 22.49], [0.0, 0.7, 22.94], [2.44, 2.16, 23.61], [2.45, 5.38, 25.12], [0.01, 6.8, 25.86], [0.01, 18.49, 26.85], [2.47, 2.76, 26.74], [0.04, 4.37, 27.24], [4.86, 14.16, 6.93], [2.43, 15.62, 7.22], [4.86, 18.21, 7.51], [4.86, 11.48, 7.75], [2.43, 12.89, 8.65], [2.43, 16.04, 10.16], [4.86, 17.53, 11.01], [4.86, 10.87, 11.29], [2.43, 13.45, 11.55], [0.0, 14.92, 12.37], [4.86, 17.99, 13.96], [0.0, 10.2, 14.78], [2.43, 12.78, 15.04], [4.86, 15.36, 15.3], [2.43, 16.83, 16.12], [4.86, 10.64, 17.71], [2.43, 12.11, 18.53], [4.86, 14.69, 18.79], [2.43, 17.28, 19.05], [2.43, 9.48, 19.87], [2.43, 12.56, 21.46], [0.0, 14.02, 22.28], [2.43, 16.65, 22.55], [2.43, 9.93, 22.86], [4.86, 11.39, 23.58], [4.86, 14.73, 25.15], [2.43, 16.15, 25.98], [2.43, 9.25, 26.51], [4.85, 11.95, 26.53], [2.42, 13.51, 26.99], [0.08, 8.5, 48.99], [2.4, 11.35, 48.07], [2.84, 8.35, 47.2], [4.78, 3.21, 46.63], [4.77, 6.15, 46.22], [4.71, 9.9, 45.12], [2.35, 3.72, 44.63], [2.33, 7.47, 43.74], [2.35, 10.53, 43.0], [4.77, 5.9, 42.76], [4.77, 2.81, 42.01], [4.77, 8.24, 40.99], [2.34, 5.22, 40.75], [2.34, 10.65, 39.73], [2.33, 7.55, 38.98], [4.77, 2.92, 38.74], [4.77, 6.02, 37.99], [4.77, 9.85, 36.97], [2.34, 3.61, 36.72], [2.34, 7.44, 35.7], [2.35, 10.53, 34.96], [4.77, 5.9, 34.71], [4.78, 2.72, 33.79], [4.78, 8.18, 32.85], [2.37, 5.26, 32.79], [2.35, 10.53, 31.49], [2.32, 7.68, 31.04], [2.48, 3.05, 29.84], [4.77, 8.84, 29.1], [0.08, 5.08, 29.78], [0.08, 17.76, 48.99], [2.4, 2.09, 48.07], [2.84, 17.61, 47.2], [4.78, 12.47, 46.63], [4.77, 15.41, 46.22], [4.71, 0.64, 45.12], [2.35, 12.98, 44.63], [2.33, 16.73, 43.74], [2.35, 1.27, 43.0], [4.77, 15.16, 42.76], [4.77, 12.07, 42.01], [4.77, 17.5, 40.99], [2.34, 14.48, 40.75], [2.34, 1.39, 39.73], [2.33, 16.81, 38.98], [4.77, 12.18, 38.74], [4.77, 15.28, 37.99], [4.77, 0.59, 36.97], [2.34, 12.87, 36.72], [2.34, 16.7, 35.7], [2.35, 1.27, 34.96], [4.77, 15.16, 34.71], [4.76, 12.04, 33.9], [4.77, 17.63, 33.05], [2.31, 14.62, 32.77], [0.13, 1.17, 29.96], [2.17, 16.9, 31.06], [4.8, 11.8, 29.77], [4.74, 16.16, 29.42], [2.36, 13.59, 29.53]], "largest_force_eV_per_A": 0.027}, "notes_on_the_results": {"warnings": ["PbBr₂'s bare levels, and so the dipole, are those of its partly filled plane, and may be far from a real surface's. So may the line-up, where the crystals hardly bond.", "The joined cell has rearranged, moving an atom of Br in PbBr₂ by 2.9 Å, and another search could end elsewhere.", "Alone, the slab of PbBr₂ has rearranged, moving an atom of Br by 3.1 Å, much as in the joined cell. Its bare levels are that slab's, and the work is measured against it.", "The comparison with measurements had no search of the whole zone, and took every spin–orbit shift from r²SCAN, so it doesn't test how the edges of BaMg₂Bi₂ and PbBr₂ are found here."]}, "run_times": ["structure search with the learned potential PET-MAD and D3 (120 atoms): 224 s on 16 vCPUs (Intel Xeon).", "r²SCAN+rVV10 potentials and edges of a bulk crystal in our DFT code, 2 runs (5 to 12 atoms): 4 to 5 s each on 16 vCPUs (AMD EPYC).", "HSE06 band edges of a bulk crystal in our DFT code, 2 runs (5 to 12 atoms): 9 to 11 s each on 16 vCPUs (AMD EPYC).", "r²SCAN+rVV10 relaxation of a slab in our DFT code, 5 runs (60 to 120 atoms): 44 to 1,085 s each on 16 vCPUs (AMD EPYC, Intel Xeon).", "r²SCAN+rVV10 single point of a slab in our DFT code, 5 runs (60 to 120 atoms): 81 to 326 s each on 16 vCPUs (AMD EPYC, Intel Xeon).", "HSE06 band edges of BaMg₂Bi₂, at listed points and over the zone, in our DFT code (5 atoms): 14 s on 16 vCPUs (Intel Xeon).", "HSE06 band edges of BaMg₂Bi₂ over the zone, without and with spin–orbit coupling, each started from r²SCAN, in our DFT code (5 atoms): 392 s on 16 vCPUs (Intel Xeon).", "HSE06 band edges of PbBr₂, at listed points and over the zone, in our DFT code (12 atoms): 16 s on 16 vCPUs (AMD EPYC).", "HSE06 band edges of PbBr₂ over the zone, without and with spin–orbit coupling, each started from r²SCAN, in our DFT code (12 atoms): 86 s on 16 vCPUs (Intel Xeon)."]}